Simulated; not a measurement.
{"material": "amorphous Si₅₆Ta₃₂Al₁₂ oxynitride with 40% N", "family": "silicate, aluminate and oxynitride glasses", "design": {"Al": 12, "Mg": 0, "Sr": 0, "La": 0, "Y": 0, "Sc": 0, "Ta": 32, "Ti": 0, "nitrogen": 40}, "nominal_atomic_percent": {"Si": 20.36, "Ta": 11.64, "Al": 4.36, "O": 38.18, "N": 25.45}, "method": "One small cell of this glass, which a learned potential quenched from the melt. r²SCAN in the DFT code relaxed the atoms without spin, in a cell whose volume the potential had set, and HSE06 was run on the result. A gap lies between a cell's highest filled and lowest empty levels at Γ, so tail and defect states count. The formation energy is from the elements' crystals and O₂ and N₂ molecules, with no correction. The quench is many orders of magnitude faster than any real melt's, and the glass has no hydrogen or pores, so a deposited film may be denser or lighter. This composition may crystallise, unmix or lose nitrogen when it is really melted.", "check_against_measurements": "None of these values has been checked against measurements.", "atoms_in_the_cell": {"Al": 4, "N": 21, "O": 31, "Si": 17, "Ta": 9}, "shows_crystalline_order": false, "formation_energy_ev_per_atom": -2.094, "r2scan_gap_ev": 2.476, "hse06_gap_ev": 3.416, "relaxation": {"converged": true, "steps": 8, "energy_change_ev": -0.38, "largest_force_left_ev_per_angstrom": 0.047}, "structure_from_the_learned_potential": {"cubic_cell_side_angstrom": 10.354, "positions_angstrom": {"Al": [[7.551, 0.222, 1.022], [9.88, 6.345, 9.382], [2.432, 5.24, 8.115], [0.036, 7.969, 4.956]], "N": [[4.76, 6.113, 2.24], [5.136, 7.377, 0.052], [9.39, 1.676, 5.591], [5.364, 9.981, 8.965], [8.704, 3.889, 3.146], [4.608, 0.323, 5.966], [8.529, 3.645, 0.165], [6.097, 1.963, 3.835], [0.803, 2.002, 3.005], [4.083, 7.831, 4.963], [3.056, 8.317, 2.142], [8.757, 0.503, 2.439], [3.697, 2.442, 5.106], [5.899, 1.087, 0.914], [10.156, 5.83, 0.808], [6.621, 1.813, 6.516], [0.915, 2.948, 0.22], [5.696, 8.65, 3.264], [3.164, 0.373, 0.405], [7.807, 6.084, 2.05], [8.593, 2.971, 8.061]], "O": [[7.021, 8.91, 0.586], [6.961, 7.914, 8.419], [0.144, 9.261, 3.796], [9.797, 7.915, 8.666], [3.392, 5.201, 5.09], [2.115, 3.918, 6.992], [8.094, 4.118, 5.723], [0.986, 5.301, 9.117], [2.324, 5.137, 1.135], [8.032, 10.122, 7.555], [4.697, 3.871, 7.04], [10.085, 9.331, 6.302], [9.798, 6.566, 3.59], [2.227, 8.014, 10.219], [0.177, 1.096, 8.026], [8.975, 7.068, 5.823], [9.453, 8.318, 1.603], [2.967, 6.638, 7.257], [3.699, 4.785, 9.268], [3.234, 10.314, 3.798], [3.501, 2.684, 1.985], [6.286, 4.214, 9.029], [1.512, 7.164, 5.171], [1.678, 0.656, 5.894], [0.985, 10.11, 1.395], [6.63, 6.434, 4.643], [6.374, 3.922, 1.688], [8.486, 5.635, 8.64], [6.605, 8.709, 5.964], [4.51, 2.227, 9.216], [8.712, 0.709, 10.144]], "Si": [[0.983, 4.694, 0.362], [2.39, 9.272, 0.876], [6.064, 8.531, 9.619], [8.162, 2.6, 6.458], [7.883, 4.213, 9.03], [3.907, 8.817, 3.522], [3.12, 0.81, 5.221], [9.421, 6.739, 1.975], [3.391, 3.844, 6.0], [4.69, 0.812, 10.052], [5.789, 7.859, 4.819], [10.001, 9.668, 2.353], [0.14, 0.598, 6.457], [5.362, 1.836, 5.33], [7.966, 4.328, 1.63], [2.962, 6.714, 5.64], [4.797, 3.751, 8.674]], "Ta": [[9.392, 2.028, 3.568], [8.277, 5.507, 4.457], [1.911, 1.791, 1.474], [6.136, 7.26, 1.854], [8.554, 8.301, 7.356], [6.129, 10.296, 7.123], [9.661, 2.101, 9.457], [5.385, 2.439, 2.202], [3.464, 6.694, 0.942]]}}, "structure_relaxed_by_dft": {"cubic_cell_side_angstrom": 10.354, "positions_angstrom": {"Al": [[7.479, 0.281, 1.076], [9.877, 6.361, 9.372], [2.412, 5.225, 8.061], [0.102, 7.919, 4.942]], "N": [[4.735, 6.186, 2.239], [5.158, 7.442, 0.039], [9.423, 1.656, 5.601], [5.349, 10.09, 8.995], [8.643, 3.831, 3.141], [4.67, 0.272, 6.009], [8.478, 3.639, 0.188], [6.2, 1.912, 3.835], [0.733, 1.919, 3.057], [4.15, 7.792, 4.938], [3.073, 8.318, 2.116], [8.715, 0.451, 2.477], [3.781, 2.392, 5.119], [5.801, 1.119, 1.006], [10.186, 5.859, 0.782], [6.663, 1.792, 6.542], [0.874, 2.953, 0.25], [5.724, 8.658, 3.222], [3.095, 0.408, 0.414], [7.786, 6.039, 2.039], [8.61, 3.031, 8.073]], "O": [[7.038, 8.976, 0.563], [6.885, 8.144, 8.315], [0.151, 9.207, 3.784], [9.728, 7.939, 8.661], [3.472, 5.165, 5.065], [2.135, 3.898, 6.941], [8.14, 4.112, 5.722], [0.961, 5.275, 9.078], [2.328, 5.158, 1.126], [8.127, 10.179, 7.441], [4.703, 3.877, 7.057], [10.16, 9.297, 6.319], [9.796, 6.499, 3.574], [2.24, 8.007, 10.212], [0.169, 1.108, 8.045], [9.042, 7.053, 5.812], [9.408, 8.276, 1.631], [2.954, 6.615, 7.206], [3.678, 4.868, 9.255], [3.261, 10.268, 3.85], [3.381, 2.647, 2.077], [6.254, 4.256, 9.068], [1.587, 7.118, 5.054], [1.72, 0.652, 5.94], [0.935, 10.104, 1.385], [6.667, 6.409, 4.618], [6.296, 3.899, 1.726], [8.421, 5.697, 8.704], [6.712, 8.693, 5.894], [4.436, 2.311, 9.273], [8.65, 0.779, 10.175]], "Si": [[1.006, 4.709, 0.344], [2.371, 9.27, 0.863], [6.055, 8.637, 9.627], [8.209, 2.59, 6.481], [7.857, 4.232, 9.067], [3.94, 8.785, 3.503], [3.176, 0.766, 5.265], [9.409, 6.694, 1.968], [3.433, 3.823, 5.987], [4.624, 0.895, 10.079], [5.852, 7.861, 4.769], [9.963, 9.63, 2.365], [0.17, 0.584, 6.476], [5.446, 1.77, 5.329], [7.891, 4.284, 1.647], [3.015, 6.673, 5.596], [4.767, 3.807, 8.684]], "Ta": [[9.321, 1.975, 3.594], [8.287, 5.465, 4.406], [1.849, 1.767, 1.492], [6.143, 7.29, 1.807], [8.583, 8.341, 7.284], [6.172, 10.242, 7.163], [9.654, 2.11, 9.459], [5.297, 2.443, 2.306], [3.493, 6.692, 0.889]]}}, "run_times": ["a learned potential's quench at 7 K/ps in LAMMPS, 4 melts to a run, 4 runs (399 to 402 atoms): 3,254 to 3,425 s each on 4 vCPUs (Intel Xeon).", "a learned potential's quench of 6 small cells in LAMMPS (82 atoms): 207 s on 4 vCPUs (Intel Xeon).", "r²SCAN relaxation, 6 runs (80 to 83 atoms): 28 to 120 s each on 16 vCPUs (AMD EPYC, Intel Xeon).", "r²SCAN single point, 6 runs (80 to 83 atoms): 7 to 24 s each on 16 vCPUs (AMD EPYC, Intel Xeon).", "HSE06 single point, 6 runs (80 to 83 atoms): 15 to 33 s each on 16 vCPUs (AMD EPYC, Intel Xeon)."]}